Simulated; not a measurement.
{"series": "Pairs of Ga on a site of Si with a defect on a site of C in 4H-SiC, at the charge -1", "what_changes": "the partner", "about": "These values are gathered from the members' own records, and the series may have further members that aren't given here. A pair of members is compared in the methods that have both. The methods disagree on it if two put it in opposite orders, each by more than any stated margin, and it's otherwise too close to tell if one is within that margin. Signs are counted likewise. A percentage is null where the mean size is within the margin. Agreement between methods doesn't show that they're right.", "quantities": [{"quantity": "the relaxation volume with the Fermi level tied to the valence band's edge, in Å³", "methods_and_checks": ["Plane-wave PAW DFT, from supercells' stresses, with each method on its own lattice. Against measurements, and as a share of their mean size, HSE06 missed the volumes of 12 dopants in Si, Ge, GaAs and diamond by 20% on average, the pressure shifts of 16 levels in Si, Ge, GaAs and InP by 19%, and the traceless dipoles of 6 defects in Si and diamond by 26%, with every clear sign right. Most of those levels' shifts are largely the band's own. No other host was checked, and so no oxide or nitride."], "members": [{"member": "B on a site of C", "HSE06": 9.1, "DD-r²SCAN": 9.1, "r²SCAN": 8.9}, {"member": "O on a site of C", "HSE06": 6.8, "DD-r²SCAN": 6.8, "r²SCAN": 6.7}, {"member": "Si on a site of C", "note": "In the search this pair lay above its separated parts at every Fermi level, so it isn't bound, and would last only while they can't move.", "HSE06": 19.3, "DD-r²SCAN": 19.4, "r²SCAN": 19.5}, {"member": "a vacancy of C", "HSE06": 1.5, "DD-r²SCAN": 1.6, "r²SCAN": 1.5}], "agreement": {"margin": 0.7, "all methods": {"on_each_member's_sign": {"agree": 4, "disagree": 0}, "on_each_pair's_order": {"agree": 6, "disagree": 0}}, "DD-r²SCAN against HSE06": {"on_each_member's_sign": {"agree": 4, "disagree": 0}, "on_each_pair's_order": {"agree": 6, "disagree": 0}, "mean_difference": 0.05, "mean_absolute_difference_as_percent_of_the_mean_size": 0.5, "mean_absolute_difference_in_changes_between_members_as_percent_of_their_mean_size": 0.7}, "r²SCAN against HSE06": {"on_each_member's_sign": {"agree": 4, "disagree": 0}, "on_each_pair's_order": {"agree": 6, "disagree": 0}, "mean_difference": -0.025, "mean_absolute_difference_as_percent_of_the_mean_size": 1.4, "mean_absolute_difference_in_changes_between_members_as_percent_of_their_mean_size": 2.3}}}]}